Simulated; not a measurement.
{"formula": "Sc5Sn3Se", "space_group": "P6_3/mcm", "property": "orbital make-up of the electronic states", "method": {"name": "r²SCAN, with Löwdin's projections of the states", "program": "our DFT code", "known_error": "In our tests on 61 crystals, our DFT code and VASP agreed within 0.05 eV on a centre and 1 point on a share nine times in ten, but another choice of orbitals often changes a share by 10 to 60% of itself, and typically moves a centre by 0.1 eV, or by 0.3 for an early metal's d and 0.7 for a metal's p."}, "notes": ["Our DFT code projects the states on free atoms' orbitals, made orthogonal by Löwdin's method, and our own script averages over energy, so counts and shares are approximate.", "The values leave out spin–orbit coupling."], "values": {"filled_shells": null, "shares_at_the_fermi_level_percent": null}, "structure": {"cell": {"a": 8.566, "c": 6.342}, "sites": [["Sc", "4d", "1/3", "2/3", 0], ["Sc", "6g", 0.2517, 0, 0.25], ["Sn", "6g", 0.6012, 0, 0.25], ["Se", "2b", 0, 0, 0]], "relaxed_in": "r²SCAN", "starting_structure": "a guess, made by putting other elements into another crystal's structure, and relaxing or resizing it with learned potentials"}, "ground_state": {"method": "r²SCAN", "program": "our DFT code", "energy_above_hull_meV_per_atom": 0, "magnetic_order": "none"}, "notes_on_the_results": {"notes": ["A run for this analysis departs from the ground state's: a moment differs by 0.22 μB. So one of the two isn't converged, or they are in different states. For that reason its figures, which follow, don't count as the crystal's values. Filled states per atom, of the shells that this analysis covers, with their centre, and in brackets their mean energies around the 10% and the 90% mark: Sc 3d, 1.9 electrons at −1.98 eV (−6.05 to −0.32); Sn 5s, 1.4 electrons at −7.68 eV (−8.75 to −5.07); Sn 5p, 3.3 electrons at −2.35 eV (−4.55 to −0.97); Se 4p, 4.6 electrons at −4.78 eV (−6.50 to −2.36). Energies are from the Fermi level, and states are counted down to −17 eV. A shell may have gaps between its marks, and a little weight in a distant band can pull either one far out. The d shell of Sc is wide enough to take in part of its neighbours' states, so its count can be too high.", "A run for this analysis departs from the ground state's: a moment differs by 0.22 μB. So one of the two isn't converged, or they are in different states. For that reason its figures, which follow, don't count as the crystal's values. States at the Fermi level, per eV and per atom of each element: Sc 3d 0.992, Sn 5s 0.006, Sn 5p 0.058 and Se 4p 0.047. So the states there are 88% Sc 3d, 3% Sn 5p, 1% Se 4p and 8% in other orbitals. The d shell of Sc is wide enough to take in part of its neighbours' states, so its share can be too high. All the states, of both spins, per eV and atom: 0.627 at the Fermi level. Below it they average 0.403 over 0.3 eV and 0.517 over 1.5 eV, and above it 0.766 and 0.754. Within 1.5 eV of the Fermi level, and averaged over about 0.1 eV, that density is highest (1.02) at +1.00 eV. It is lowest (0.26) at −0.30 eV."]}, "run_times": {"this_property": ["Our DFT code, r²SCAN single point with density of states, 2 runs (18 atoms, 891-point k-mesh for the density of states, spin-polarised): 99 s (150 k-points) and 2.9 min (576 k-points) on 16 vCPUs (AMD EPYC).", "Our DFT code, r²SCAN single point with density of states (18 atoms, 576 k-points, 891-point k-mesh for the density of states, spin-polarised): 8.3 min on 32 vCPUs (AMD EPYC).", "Our DFT code, r²SCAN single point with density of states, with its SCF unconverged (18 atoms, 576 k-points, 891-point k-mesh for the density of states, spin-polarised): 6.9 min on 16 vCPUs (AMD EPYC).", "Together these used 7.5 vCPU-hours."]}}